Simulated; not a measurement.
{"property": "energy of slip along a plane", "host": "ZnS", "host_structure": "zinc-blende", "slip": "slip by 1/6[1 1 -2] on (1 1 1), in the glide set", "condition": "2×10²⁰ free electrons per cm³", "series": ["The slip by 1/6[1 1 -2] on (1 1 1), in the glide set in zinc-blende ZnS, by free carriers"], "definition": "It's the generalised stacking-fault energy: the excess over the perfect crystal, for each unit of area, as the crystal above a plane slips on that below. Its highest value is the unstable fault energy, and isn't a dislocation's Peierls barrier. On the straight path the atoms and the cell relax only along the normal. No atom relaxes along the vector, and the plane keeps its smallest cell, so a lower route may exist. The carriers have a uniform background of opposite charge in place of dopants, in the neutral crystal's lattice. The smearing weakens their binding, and a deep level can draw only on the carriers of this short cell.", "method": "r²SCAN, with plane waves and PAW, in a leaning periodic cell of 14 atoms with no vacuum, and one slip plane in its 22 Å. The learned potential PET-MAD mapped 99 shifts, up to 0.8 Å to either side of the straight path, in the unstrained neutral crystal. It found no route over 4% lower, and r²SCAN's top fell by under 2% when it was shaken and freed sideways. The plane waves faded out smoothly about a cutoff of 360 eV, with Gaussian smearing of 0.1 eV, and energies are taken to zero width. It was relaxed on 10×10×1 (generalised) k-points, and its energy is on 21×21×2 (generalised). The DFT code's search for lower electronic states ran on each final structure, and included magnetic ones. HSE06, PBEsol and LDA repeated the highest points and the end as single points on r²SCAN's structures, at 300, 300 and 300 eV. The structures were scaled by 0.994 for PBEsol and 0.983 for LDA, which brings the pure host to that functional's own volume. HSE06 took the coarser mesh, and its energies add r²SCAN's change from that to the finer one. There is no spin–orbit coupling, and no vibration or temperature. Neighbours are listed out to 2.85 Å, or to 1.22 times the nearest one's distance if that is more.", "known_errors": "The energy of slip hasn't been checked against measurements. Cells half as long again moved six curves' tops by 0.3% on average. A search on a wider grid, with about four times the points, found no lower unbroken path for any of 20 curves drawn at random. The effect of strain or of carriers hasn't been checked against measurements.", "geometry_r2SCAN": {"vector_in_the_printed_cells_ang": [1.906, 1.1, 0.0], "its_length_ang": 2.201, "gap_between_the_atomic_planes_ang": 0.778}, "straight_path": {"highest_energy_mJ_per_m2": {"r2SCAN": 771, "HSE06": 765, "PBEsol": 803, "LDA": 881}, "agreement": "The methods agree on the sign. They span 116, or 14% of their mean size.", "its_share_of_the_vector": 0.5, "steepest_slope_r2SCAN_GPa": 11.72, "curve_r2SCAN": {"share_of_the_vector": [0.1, 0.2, 0.3, 0.4, 0.5, 0.6, 0.7, 0.8, 0.9, 1.0], "energy_mJ_per_m2": [138, 389, 602, 729, 771, 730, 605, 396, 150, 14.2], "restoring_stress_GPa": [10.55, 11.19, 7.81, 3.8, 0.02, -3.73, -7.68, -10.99, -10.34, 0.0], "expansion_along_the_normal_ang": [0.04, 0.12, 0.19, 0.24, 0.25, 0.24, 0.2, 0.13, 0.06, 0.02], "shortest_distance_across_the_plane_ang": ["S–Zn 2.26", "S–Zn 2.22", "S–Zn 2.20", "S–Zn 2.19", "S–Zn 2.19", "S–Zn 2.19", "S–Zn 2.20", "S–Zn 2.22", "S–Zn 2.26", "S–Zn 2.34"]}, "at_the_highest_point_r2SCAN": {"on_the_coarser_mesh_mJ_per_m2": 774, "nearest_inequivalent_atoms": [{"element": "S", "height_ang": -3.64, "neighbours_ang": "1 Zn at 2.321, 3 Zn at 2.337", "bader_charge_e": -0.97}, {"element": "Zn", "height_ang": -2.85, "neighbours_ang": "1 S at 2.310, 3 S at 2.337", "bader_charge_e": 0.98}, {"element": "S", "height_ang": -0.54, "neighbours_ang": "2 Zn at 2.191, 1 Zn at 2.310", "bader_charge_e": -0.98}, {"element": "Zn", "height_ang": 0.54, "neighbours_ang": "2 S at 2.191, 1 S at 2.295", "bader_charge_e": 0.95}, {"element": "S", "height_ang": 2.84, "neighbours_ang": "1 Zn at 2.295, 3 Zn at 2.338", "bader_charge_e": -0.97}, {"element": "Zn", "height_ang": 3.62, "neighbours_ang": "1 S at 2.323, 3 S at 2.338", "bader_charge_e": 0.96}], "cell_ang": [[3.812, 0.0, 0.0], [1.906, 3.301, 0.0], [-0.953, 1.65, 22.036]], "atoms_ang": ["Zn 1.906 1.100 0.295", "S 1.906 1.100 2.618", "Zn 3.812 2.201 3.409", "S 3.812 2.201 5.730", "Zn 1.906 3.301 6.517", "S 1.906 3.301 8.826", "Zn 2.859 1.650 9.908", "S 2.859 1.650 12.202", "Zn 0.953 2.751 12.991", "S 0.953 2.751 15.314", "Zn 2.859 3.851 16.104", "S 2.859 3.851 18.428", "Zn 2.859 1.650 19.218", "S 2.859 1.650 21.541"]}}, "energy_at_the_straight_path's_end_mJ_per_m2": {"r2SCAN": 14.2, "HSE06": 7.2, "PBEsol": 14.6, "LDA": 18.1}, "perfect_crystal_r2SCAN": {"space_group": "F-43m (216)", "unstrained_cell_to_which_the_indices_refer": {"a_ang": 5.39, "b_ang": 5.39, "c_ang": 5.39, "alpha": 90.0, "beta": 90.0, "gamma": 90.0}, "bulk_modulus_at_fixed_shape_and_sites_GPa": 79, "unstrained_gap_eV": 2.71, "atoms": [{"element": "Zn", "neighbours_ang": "4 S at 2.334", "bader_charge_e": 0.96}, {"element": "S", "neighbours_ang": "4 Zn at 2.334", "bader_charge_e": -0.97}]}, "run_times": ["r²SCAN relaxation of the perfect crystal, in the DFT code (2 atoms): 7 s on 8 vCPUs (AMD EPYC).", "a search of paths of slip on the learned potential PET-MAD (8 atoms): 19 s on 16 vCPUs (Intel Xeon).", "r²SCAN single points of the perfect crystal, in the DFT code (14 atoms): 204 s on 8 vCPUs (Intel Xeon).", "r²SCAN relaxations and single points along a slip, in the DFT code, 2 runs (14 atoms): 269 to 1,290 s each on 16 vCPUs (Intel Xeon).", "HSE06 single points on r²SCAN's structures, in the DFT code (14 atoms): 639 s on 16 vCPUs (Intel Xeon).", "PBEsol search for the perfect crystal's volume, in the DFT code (2 atoms): 4 s on 8 vCPUs (AMD EPYC).", "PBEsol single points on r²SCAN's structures, in the DFT code (14 atoms): 131 s on 16 vCPUs (AMD EPYC 9755).", "LDA search for the perfect crystal's volume, in the DFT code (2 atoms): 4 s on 8 vCPUs (AMD EPYC).", "LDA single points on r²SCAN's structures, in the DFT code (14 atoms): 184 s on 16 vCPUs (Intel Xeon)."]}